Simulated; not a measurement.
{"formula": "Ba2Ir4Si5", "space_group": "Cmcm", "property": "orbital make-up of the electronic states", "method": {"name": "r²SCAN, with Löwdin's projections of the states", "program": "our DFT code", "known_error": "In our tests on 61 crystals, our DFT code and VASP agreed within 0.05 eV on a centre and 1 point on a share nine times in ten, but another choice of orbitals often changes a share by 10 to 60% of itself, and typically moves a centre by 0.1 eV, or by 0.3 for an early metal's d and 0.7 for a metal's p."}, "notes": ["Our DFT code projects the states on free atoms' orbitals, made orthogonal by Löwdin's method, and our own script averages over energy, so counts and shares are approximate.", "A shell's centre is the mean energy of the middle 80% of its filled states, over all its element's atoms, and its marks are the means around their 10% and 90% points. Its count includes its share of the bonds, so a formally empty shell has one too.", "Energies are from the valence-band top, and states are counted down to −12 eV, or −17 for Ba 5p and Si 3p. A shell may have gaps between its marks, so its centre is a mean and needn't be a level. Weight in a distant band can pull a mark far out, and the centre too.", "The shares of the highest filled and the lowest empty state are means over any states that are degenerate with them. Those within 0.3 eV can differ, since a flatter band nearby can outweigh that state.", "The rest of the states lies in shells that aren't named, such as most elements' outer s, or in no orbital, as between the atoms. Most metals' empty p shells aren't projected on, so their neighbours' counts and shares take in part of that weight.", "The empty d shell of Ba is projected on for the shares, and not for the counts.", "The d shell of Ba is wide enough to take in part of the neighbours' states, so its weight in the filled states can be too high.", "These states are calculated without spin–orbit coupling, which would split Ba 5p and Ir 5d.", "The remaining notes are on the crystal's structure and ground state.", "In an intermetallic compound, boride, carbide or silicide of a transition metal, the gap in r²SCAN can be too wide as well as too narrow."], "structure": {"cell": {"a": 11.123, "b": 6.621, "c": 11.364}, "sites": [["Ba", "8e", 0.2033, 0, 0], ["Ir", "8f", 0, 0.3038, 0.1328], ["Ir", "8g", 0.1232, 0.649, 0.25], ["Si", "4c", 0, 0.975, 0.25], ["Si", "8f", 0, 0.3457, 0.5725], ["Si", "8g", 0.1881, 0.2975, 0.25]], "relaxed_in": "r²SCAN", "starting_structure": "a guess, made by putting other elements into another crystal's structure, and relaxing or resizing it with learned potentials"}, "values": {"filled_shells": {"Ba 5p": {"electrons_per_atom": 6.0, "centre_eV": -13.21, "lower_mark_eV": -14.0, "upper_mark_eV": -11.5}, "Ir 5d": {"electrons_per_atom": 8.1, "centre_eV": -3.46, "lower_mark_eV": -6.4, "upper_mark_eV": -1.5}, "Si 3p": {"electrons_per_atom": 2.9, "centre_eV": -3.71, "lower_mark_eV": -7.9, "upper_mark_eV": -0.9}}, "shares_within_0.3_eV_of_the_valence_band_top_percent": {"Si 3p": 40, "Ir 5d": 27, "Ba 5d": 19, "the rest": 14}, "shares_within_0.3_eV_of_the_conduction_band_bottom_percent": {"Ir 5d": 47, "Si 3p": 35, "Ba 5d": 13, "the rest": 5}, "shares_of_the_highest_filled_state_percent": {"Si 3p": 42, "Ir 5d": 23, "Ba 5d": 21, "the rest": 14}, "shares_of_the_lowest_empty_state_percent": {"Ir 5d": 43, "Si 3p": 30, "Ba 5d": 23, "the rest": 4}}, "ground_state": {"method": "r²SCAN", "program": "our DFT code", "energy_above_hull_meV_per_atom": 42, "magnetic_order": "none"}, "notes_on_the_results": {"notes": ["The highest energy at which Ba 5p holds most of the states is −12.48 eV, and the next band begins 0.60 eV above that."]}, "run_times": {"this_property": ["Our DFT code, r²SCAN single point with density of states, 2 runs (22 atoms, 75 k-points, 500-point k-mesh for the density of states): 42 to 45 s each on 16 vCPUs (AMD EPYC).", "Of these, the runs added for the analysis of the shells (methods run: r²SCAN) used 11 vCPU-minutes.", "Of these, the runs added for the analysis of the band edges (methods run: r²SCAN) used 12 vCPU-minutes.", "A calculation may also rest on runs that weren't added for it."]}}